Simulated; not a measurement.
{"property": "local vibrational modes of a defect", "host": "monoclinic HfO₂", "formula": "HfO2", "defect": "Nb on a site of Hf paired with an interstitial N", "symbol": "Nb_Hf–N_i", "charge": "0", "space_group_of_the_host": "P2_1/c", "series": ["Local modes of an interstitial N paired with another defect, in monoclinic HfO₂", "Local modes of Nb_Hf–N_i in monoclinic HfO₂, by charge", "Local modes of Nb_Hf–N_i(0) across hosts"], "method": "Every value is calculated by DFT, and not measured, in the plane-wave PAW program VASP 6.6.1, and is in the meta-GGA r²SCAN unless it's under another method's name. The cell has 96 sites, on the lattice of r²SCAN in our DFT code, with one mean-value k-point, a cutoff of 500 eV and the PAW files Hf_sv_GW, N_GW_new, Nb_sv_GW and O_GW_new. Each run began with a rough one in PBEsol. The form and spin that it starts from were the lowest at this charge in HSE06, in a search of many sites, shapes and spins in our DFT code, on an earlier build, in which this charge is stable for some Fermi levels. That leaves out states whose carrier spreads into the host's bands. Such a search misses a lower form in about 4% of cases. r²SCAN relaxed that start, and moved the light atom (N#1) by ±0.02 Å along three axes. The other force constants began as the perfect supercell's in r²SCAN, with guessed springs for new bonds. Those that a local mode needs were then calculated, by further moves along it, until at least 95% of it lay along calculated moves. That analysis is by our own code. To compare methods, the screened hybrid HSE06 and the GGAs PBEsol and RPBE were each set to relax the defect in that cell, and to move it there along the highest of those modes, up to three (only the highest of a degenerate set), allowing for a small change in their shape. All keep that one lattice. Each method's own would change its values. There is no dispersion term, spin–orbit coupling, temperature or zero-point expansion of the lattice.", "lab_check": "For modes of heavier atoms, r²SCAN passed a check against 45 measured lines in semiconductors, with none in an oxide. It found no mode for one. Its harmonic values of the rest were 2.0% off on average and 9% at worst, and its changes between defects in one host were 8% off, with the right sign in 269 of the 270 that were over 3%. HSE06 was about 2% off, and PBEsol and RPBE 3 to 4% too low. Over both H and heavier atoms, 45 isotope shifts were 4.6% off. Most of the measured lines were read in abstracts, reviews and tables, and no mode in a gap of the host's bands was among them.", "known_error": "In 95 defects in oxides, nitrides and other crystals with wide gaps, a cell of about twice this size changed local modes by 0.5% on average and 2.6% at most, but for one that relaxed otherwise. A 2×2×2 k-mesh changed those of about 120 defects by 0.2% on average and 3% at most. Harder PAW files at 950 eV changed 115 defects' modes by 0.5% on average and 7% at most. Moving every atom changed three defects' by at most 0.2%. A mode near a band's edge can count as local in one cell and not in another, and one can be missed if it's weakly localised, above all in a gap, or if it lies mostly on a displaced neighbour. Under 1,000 cm⁻¹ HSE06's values, which come from its forces, are now and then rough. ", "definitions": "A local mode here lies outside the perfect crystal's phonon bands (over 1% above their top, or in a gap and 2.5% clear of them), and has at least 30% of its kinetic energy on the light atoms and their neighbours. The defect's other atoms may have modes of their own, which are given apart, and only where they were calculated and lie over 2% above the bands. The point group is that of the atoms within about 3 Å of the defect, to 0.05 Å. Modes that it makes degenerate are given as one, at their mean, since the cell's shape and its k-points can split them, and can lower the point group too. Wavenumbers are harmonic unless they're called anharmonic, and are for each element's commonest isotope. Whether a mode shows in infrared absorption or Raman scattering isn't calculated. A light atom's force constants and own wavenumbers are with every other atom held, along its three principal axes, and aren't lines of a spectrum. Its quartiles are those of the wavenumbers among which its kinetic energy along that axis is shared once all atoms move. Inside the host's bands these are rough, since they rest mostly on the perfect crystal's force constants, and are no sharp lines. A small v is a vacancy.", "notes": ["In the search r²SCAN preferred a somewhat different structure, so in r²SCAN this one may be metastable."], "structure_in_r²SCAN": {"shape": "One O lies between the sites, with 1 N at 1.47 Å, 1 Nb at 2.01 Å, 2 Hf at 2.18 to 2.67 Å and 6 O at 2.30 to 2.82 Å. One Nb lies on a 7-fold site of Hf, with 7 O at 1.98 to 2.31 Å and 1 N at 2.02 Å. One N lies on a 3-fold site of O, with 1 O at 1.47 Å, 1 Nb at 2.02 Å and 2 Hf at 2.17 to 2.23 Å.", "point_group": "C1", "atoms_Å": {"N#1": "0.000 0.000 0.000", "O#2": "-0.135 -1.117 0.942", "Nb#3": "1.106 -1.594 -0.567", "Hf#4": "-1.866 1.103 -0.146", "Hf#5": "0.659 0.583 2.044"}, "largest_force_left_eV/Å": 0.01}, "electrons_in_r²SCAN": {"net_spin_μB": 0, "least_gap_within_one_spin_at_the_k_point_eV": 2.68, "energies_of_other_net_spins_above_it_unrelaxed_eV": {"2 μB": 2.7}}, "top_of_the_host's_phonon_bands_in_r²SCAN": "820 cm⁻¹, from the force constants of a perfect cell of 144 sites. Those lack the long-range field of the longest longitudinal optical waves, which may lie higher, or in a gap. Without that field a gap among the optical bands can also close, and a mode in it then isn't listed.", "local_modes": [{"r²SCAN_wavenumber_cm⁻¹": 938, "degeneracy": 1, "lies": "14% above the host's phonon bands", "motion": "It mainly stretches O#2–N#1.", "shares_of_its_kinetic_energy": {"N#1": 0.56, "O#2": 0.4}, "moves_for_a_longest_of_1": {"N#1": "-0.31 0.82 -0.48", "O#2": "-0.15 -0.49 0.59", "Nb#3": "0.04 -0.03 -0.03"}, "changes_of_bonds_with_those_moves": {"N#1–O#2": 1.68, "N#1–Nb#3": 0.73, "N#1–Hf#4": -0.72, "N#1–Hf#5": 0.33}, "isotopes_in_r²SCAN": [{"change": "¹⁵N in place of ¹⁴N at N#1", "wavenumber_cm⁻¹": 921, "shift_cm⁻¹": -17.3}, {"change": "¹⁸O in place of ¹⁶O at O#2", "wavenumber_cm⁻¹": 918, "shift_cm⁻¹": -19.9}], "by_method_cm⁻¹": {"r²SCAN": 938, "HSE06": 1002, "PBEsol": 947, "RPBE": 912}, "methods'_range_as_%_of_their_mean": 9.5}], "light_atoms_in_r²SCAN": [{"atom": "N#1", "neighbours_Å": {"O#2": 1.468, "Nb#3": 2.021, "Hf#4": 2.173, "Hf#5": 2.226}, "principal_axes": [{"axis": "-0.56 0.77 -0.32", "force_constant_eV/Å²": 32.6, "own_wavenumber_cm⁻¹": 795, "quartiles_cm⁻¹": [710, 940, 940]}, {"axis": "-0.50 -0.01 0.87", "force_constant_eV/Å²": 16.7, "own_wavenumber_cm⁻¹": 569, "quartiles_cm⁻¹": [380, 500, 740]}, {"axis": "0.66 0.64 0.39", "force_constant_eV/Å²": 9.2, "own_wavenumber_cm⁻¹": 423, "quartiles_cm⁻¹": [290, 410, 460]}]}], "bonds_by_method_Å": {"N#1–O#2": {"r²SCAN": 1.468, "HSE06": 1.442, "PBEsol": 1.453, "RPBE": 1.479}}, "host_crystal": {"primitive_cell_Å": ["5.1136 0.0000 -0.0068", "0.0000 5.1816 0.0000", "-0.8647 0.0000 5.2237"], "supercell_matrices": {"96 sites": [[0, 0, -2], [2, 0, 1], [-1, -2, 0]]}}, "run_times": ["r²SCAN relaxation, force constants and local modes, in VASP, in the small cell (97 atoms): 1,961 s on 16 vCPUs (AMD EPYC).", "HSE06 relaxation and displacements, in VASP, in the small cell (97 atoms): 3,984 s on 32 vCPUs (AMD EPYC).", "PBEsol relaxation and displacements, in VASP, in the small cell (97 atoms): 436 s on 16 vCPUs (AMD EPYC).", "RPBE relaxation and displacements, in VASP, in the small cell (97 atoms): 673 s on 16 vCPUs (AMD EPYC).", "r²SCAN single point at another spin, in VASP, in the small cell (97 atoms): 359 s on 32 vCPUs (AMD EPYC)."]}